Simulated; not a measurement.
{"property": "nucleation of a metal on a surface: a small cluster, flat against heaped", "metal": "Au", "atoms": 3, "substrate": "Rh(111)", "series": ["Au clusters on Rh(111), by the number of atoms", "Clusters of 3 atoms on Rh(111), by the metal", "Clusters of 3 Au atoms, by the substrate"], "slab": "The slab was cut from the bulk crystal, and its lowest 32 atoms are held. Its cell has 64 atoms.", "method": "Plane-wave PAW DFT, with a dipole correction, a 3×3 k-mesh and 0.15 eV of Gaussian smearing, from which the energies are extrapolated to none. PBEsol (cutoff 420 eV) chose the structures. r²SCAN+rVV10 (450 eV) and RPBE (420 eV) relaxed those again wherever they give a value, with no wider search. Each of these has its own lattice constant. In the DFT code each final energy had a search for lower electronic states with collinear spins, which doesn't try every magnetic order. There is no spin–orbit, zero-point or thermal term, and no vibrations were calculated. The free atom is in each method's lowest state, which needn't be the real atom's.", "search": "The learned potentials PET-MAD-S v1.6.0 and PET-OMat-S v1.0.0 (with D3) relaxed 200 random, grown and altered starts, and any that split or came within 4.3 Å of its periodic image was dropped. PBEsol at 420 eV on a 2×2 k-mesh shifted off Γ began to relax 14 of their low structures, and went on with 7, of which 4 had the full settings. A potential also chose some of the relaxations' steps, but every structure here ends on DFT's own forces (at most 0.06 eV/Å, or 0.08 in the other relaxed methods).", "definitions": "A cluster is heaped if an atom sits on top of others, or stands over 1.2 Å above one and clearly further from the slab, so an upright one counts. Any other is called flat, and can be tilted, puckered or even three-dimensional. Either may be a saddle. One under which a bond of the slab has parted counts apart, as reacted. Reactions, alloying and defects weren't searched for. But for their difference, the energies are of the lower of flat and heaped, and a positive binding is a gain.", "known_errors": "This method missed our own marks against measurements. In r²SCAN+rVV10, dimers' binding on metals had a median error of 47% (0.09 eV; always guessing the measured median gives 34%), too strong in 6 of 14, with the right sign in 10 of 11 changes over 0.1 eV. Lone atoms' binding, nearly all on metals, had a median error of 26% (0.53 eV; always guessing the measured median gives 15%), too strong in 21 of 26, with the right sign in 48 of 62 changes over 0.1 eV. Whether the flat cluster of six is the lower gave the observed wetting in 50 of 59 pairs, and wrongly said 'wets' in 9 and 'does not wet' in 0, while guessing that metals alone are wetted gets 50. No nitride, silica or passivated face was among these. A search of twice the effort from another seed, on 25 random pairs of this sort, ended over 0.1 eV lower for 8 of 129 structures and as much higher for 1 (by at most 1.2 eV, or 11% of that one's binding against free atoms). It found 6 forms that the first hadn't, and missed 3. With a denser mesh (and a metal one layer thicker) or a wider sheet, the binding per atom of 12 clusters of four against free atoms moved by at most 0.09 eV (2%). Heaped less flat moved by at most 0.11 eV (10% of its mean size), but for one case whose new search missed the lowest heap, by 2.0 eV.", "doubts": ["Some of these results are doubtful; see the notes after them."], "energies_eV": {"heaped less flat, for the whole cluster (positive if flat is lower)": {"PBEsol": 0.93, "r²SCAN+rVV10": 1.04, "RPBE": 0.59}, "binding per atom, against lone adatoms": {"PBEsol": 0.19, "r²SCAN+rVV10": 0.18, "RPBE": 0.09}, "binding of the last atom, against a lone adatom": {"PBEsol": 0.36, "r²SCAN+rVV10": 0.35, "RPBE": 0.2}, "energy per atom over the bulk metal": {"PBEsol": 0.17, "r²SCAN+rVV10": 0.17, "RPBE": -0.08}, "binding per atom, against free atoms": {"PBEsol": 3.56, "r²SCAN+rVV10": 3.64, "RPBE": 2.53}}, "agreement_on_the_sign": {"heaped less flat, for the whole cluster (positive if flat is lower)": "all 3 methods agree", "binding per atom, against lone adatoms": "all 3 methods agree"}, "structures_in_PBEsol": {"surface_cell_ang": [[10.69, 0.0], [5.35, 9.26]], "flat": {"shape": "a line", "raised_atoms": 0, "distances_between_neighbours_ang": [2.69, 2.69], "each_atom's_nearest_in_the_slab_ang": ["Rh 2.70, Rh 2.74, Rh 2.75", "Rh 2.65, Rh 2.68, Rh 2.69", "Rh 2.65, Rh 2.68, Rh 2.69"], "heights_over_the_clean_slab's_highest_atom_but_H_ang": [2.24, 2.17, 2.17], "largest_move_of_a_slab_atom_but_H_ang": 0.04, "bader_charge_e": -0.38, "atoms'_Hirshfeld_moments_muB": [0.0, 0.0, 0.0], "moment_of_the_cell_muB": 0.0, "work_function_eV": 4.89, "binding_within_the_cluster_lifted_off_and_frozen_eV": 3.85, "binding_of_that_frozen_cluster_to_the_slab_eV": 6.84, "distance_to_its_periodic_image_ang": 5.3, "atoms_from_its_middle_ang": ["Au 0.00 0.00 0.05", "Au 1.35 2.33 -0.02", "Au -1.34 -2.33 -0.02"], "nearest_slab_atoms_ang": ["Rh 2.67 1.56 -2.19", "Rh -0.02 -3.09 -2.19", "Rh 1.29 3.92 -2.18", "Rh -2.75 -3.08 -2.18", "Rh -1.42 -0.73 -2.19", "Rh -0.07 1.59 -2.19", "Rh 1.32 -0.76 -2.18"]}, "heaped": {"shape": "planar", "raised_atoms": 1, "distances_between_neighbours_ang": [2.6, 2.6, 2.85], "each_atom's_nearest_in_the_slab_ang": ["Rh 2.63, Rh 2.67, Rh 2.73", "Rh 2.63, Rh 2.67, Rh 2.73", "Rh 4.48"], "heights_over_the_clean_slab's_highest_atom_but_H_ang": [2.18, 2.18, 4.34], "largest_move_of_a_slab_atom_but_H_ang": 0.03, "bader_charge_e": -0.28, "atoms'_Hirshfeld_moments_muB": [0.0, 0.0, 0.0], "moment_of_the_cell_muB": 0.0, "work_function_eV": 5.11, "binding_within_the_cluster_lifted_off_and_frozen_eV": 4.14, "binding_of_that_frozen_cluster_to_the_slab_eV": 5.62, "distance_to_its_periodic_image_ang": 7.8, "atoms_from_its_middle_ang": ["Au -0.79 -1.19 -0.72", "Au 0.63 1.28 -0.72", "Au 0.16 -0.09 1.44"], "nearest_slab_atoms_ang": ["Rh -2.11 -1.90 -2.88", "Rh 0.59 2.78 -2.88", "Rh 1.95 0.43 -2.89", "Rh 0.60 -1.90 -2.89", "Rh -0.78 0.45 -2.90"]}}, "lone_adatom": {"binding_against_the_free_atom_eV": {"PBEsol": 3.37, "r²SCAN+rVV10": 3.47, "RPBE": 2.45}, "in_PBEsol": {"each_atom's_nearest_in_the_slab_ang": ["Rh 2.64, Rh 2.64, Rh 2.64"], "heights_over_the_clean_slab's_highest_atom_but_H_ang": [2.13], "largest_move_of_a_slab_atom_but_H_ang": 0.04, "bader_charge_e": -0.15, "atoms'_Hirshfeld_moments_muB": [0.0], "moment_of_the_cell_muB": 0.0, "work_function_eV": 5.03}}, "free_atom's_unpaired_electrons": {"PBEsol": 1.0, "r²SCAN+rVV10": 1.0, "RPBE": 1.0}, "bulk_metal_cohesive_energy_eV": {"PBEsol": 3.73, "r²SCAN+rVV10": 3.82, "RPBE": 2.46}, "clean_slab_in_PBEsol": {"work_function_eV": 5.29}, "other_runs": "Those of the lone adatom, the clean slab and the other references are in this pair's record of two atoms, and each smaller cluster's in its own.", "notes_on_the_results": {"doubts": ["The clean slab is magnetic in r²SCAN+rVV10, which may be an artefact, and the energies there include whatever of that magnetism the metal quenches."]}, "run_times": ["search for a cluster's structures on the learned potential PET-MAD-S v1.6.0 (67 atoms): 399 s on 8 vCPUs (AMD EPYC).", "search for a cluster's structures on the learned potential PET-OMat-S v1.0.0 (67 atoms): 208 s on 8 vCPUs (AMD EPYC).", "PBEsol points of a first look at a cluster (first steps chosen on PET-MAD-S v1.6.0, corrected to them), in the DFT code, 6 runs (67 atoms): 83 to 289 s each on 8 vCPUs (AMD EPYC, AMD EPYC 9755, Intel Xeon).", "PBEsol points of a first look at a cluster (first steps chosen on PET-OMat-S v1.0.0, corrected to them), in the DFT code, 8 runs (67 atoms): 61 to 251 s each on 8 vCPUs (AMD EPYC, AMD EPYC 9755, Intel Xeon).", "PBEsol points that relax a cluster, with the search for lower states (first steps chosen on PET-OMat-S v1.0.0, corrected to them), in the DFT code, 4 runs (67 atoms): 235 to 966 s each on 16 vCPUs (AMD EPYC, Intel Xeon).", "r²SCAN+rVV10 points that relax a cluster, with the search for lower states (first steps chosen on PET-OMat-S v1.0.0, corrected to them), in the DFT code, 2 runs (67 atoms): 460 to 463 s each on 16 vCPUs (AMD EPYC).", "RPBE points that relax a cluster, with the search for lower states (first steps chosen on PET-OMat-S v1.0.0, corrected to them), in the DFT code, 2 runs (67 atoms): 377 to 930 s each on 16 vCPUs (AMD EPYC).", "PBEsol single points of a cluster lifted off its slab, with the search for lower states, in the DFT code, 2 runs (3 atoms): 63 to 71 s each on 8 vCPUs (Intel Xeon)."]}